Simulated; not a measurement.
{"series": "Selective deposition: Ru(EtCp)₂ [bis(ethylcyclopentadienyl)ruthenium] on a layer of HCOOH [formic acid] on each surface", "what_changes": "the surface", "about": "These values are gathered from the members' own records, and the series may have further members that aren't given here. A pair of members is compared in the methods that have both. The methods disagree on it if two put it in opposite orders, each by more than any stated margin, and it's otherwise too close to tell if one is within that margin. Signs are counted likewise. A percentage is null where the mean size is within the margin. Agreement between methods doesn't show that they're right.", "quantities": [{"quantity": "the whole precursor's adsorption energy on the full layer, in eV", "methods_and_checks": ["Plane-wave PAW DFT on slabs in the DFT code. Learned potentials proposed the structures, r²SCAN+rVV10 converged them, and any other method is a single point on those. Energies have no zero-point terms. Each member has the fastest of its searched reactions, by transition-state theory at 250 °C and 10 Pa, so the sort can change along the series. A product can fall back until its by-product leaves, or until a further step uses it up, which is assumed to take a second. An H atom that splits off an arriving molecule on a metal is assumed not to return. The layer is one packing in a small periodic cell, on an ideal slab, and a missing molecule repeats in every cell. A real layer has a range of gaps, and boundaries and dirt, and can spread aside to make room. A co-reactant can also change it, as by hydrolysing a silane's remaining ligands. So these numbers don't say whether a real film grows. No barrier in a layer has been checked against a measurement. Forty cases on layers were searched again, from another seed and with twice the effort. In r²SCAN+rVV10, 76 bound states moved by 0.06 eV on average (5% of the binding), and three were lower by 0.2 to 0.9 eV. 126 reactions' tops moved by 0.15 eV (13% of their mean distance from the gas's level): 12 were lower by 0.2 to 1.3 eV, and 14 higher by 0.2 to 1.0. So the fastest rate at 250 °C moved over a hundredfold on 17 of 75 faces. Both searches share their potentials and their rules for sites, and can miss the same path. These are calculated steps on ideal slabs, and no forecast of whether or where a film grows, even where the methods agree. A rule that we built on such steps called 22 of 50 published cases of selective deposition rightly (44%), where always saying “no selectivity” gets 25."], "members": [{"member": "bare Cu(111)", "r²SCAN+rVV10": -0.99, "rev-vdW-DF2": -0.84, "optB88-vdW": -1.15}, {"member": "bare Ru(0001)", "r²SCAN+rVV10": -0.92, "rev-vdW-DF2": -0.76, "optB88-vdW": -1.05}, {"member": "bare TiN(100)", "r²SCAN+rVV10": -0.85, "rev-vdW-DF2": -0.71, "optB88-vdW": -1.01}]}, {"quantity": "the energy of the fastest reaction's top on the full layer, from the reactants, in eV", "methods_and_checks": ["Plane-wave PAW DFT on slabs in the DFT code. Learned potentials proposed the structures, r²SCAN+rVV10 converged them, and any other method is a single point on those. Energies have no zero-point terms. Each member has the fastest of its searched reactions, by transition-state theory at 250 °C and 10 Pa, so the sort can change along the series. A product can fall back until its by-product leaves, or until a further step uses it up, which is assumed to take a second. An H atom that splits off an arriving molecule on a metal is assumed not to return. The layer is one packing in a small periodic cell, on an ideal slab, and a missing molecule repeats in every cell. A real layer has a range of gaps, and boundaries and dirt, and can spread aside to make room. A co-reactant can also change it, as by hydrolysing a silane's remaining ligands. So these numbers don't say whether a real film grows. No barrier in a layer has been checked against a measurement. Forty cases on layers were searched again, from another seed and with twice the effort. In r²SCAN+rVV10, 76 bound states moved by 0.06 eV on average (5% of the binding), and three were lower by 0.2 to 0.9 eV. 126 reactions' tops moved by 0.15 eV (13% of their mean distance from the gas's level): 12 were lower by 0.2 to 1.3 eV, and 14 higher by 0.2 to 1.0. So the fastest rate at 250 °C moved over a hundredfold on 17 of 75 faces. Both searches share their potentials and their rules for sites, and can miss the same path. These are calculated steps on ideal slabs, and no forecast of whether or where a film grows, even where the methods agree. A rule that we built on such steps called 22 of 50 published cases of selective deposition rightly (44%), where always saying “no selectivity” gets 25."], "members": [{"member": "bare Cu(111)", "note": "Ru(EtCp)₂ → C₁₄H₁₇Ru* + H*, by C–H scission. Somewhere on its path inhibitors have moved across the face, with no barrier calculated for that.", "r²SCAN+rVV10": 1.68, "rev-vdW-DF2": 1.86, "optB88-vdW": 1.69}, {"member": "bare Ru(0001)", "note": "Ru(EtCp)₂ → C₁₄H₁₇Ru* + H*, by C–H scission. Its top is a constrained structure, and no saddle.", "r²SCAN+rVV10": 2.49, "rev-vdW-DF2": 2.69, "optB88-vdW": 2.62}, {"member": "bare TiN(100)", "note": "[CHO₂]* + Ru(EtCp)₂ → EtCp* + [CHO₂]Ru(EtCp)*, where the inhibitor's group is in square brackets. Its top is a constrained structure, and no saddle.", "r²SCAN+rVV10": 3.1, "rev-vdW-DF2": 3.25, "optB88-vdW": 2.87}]}, {"quantity": "the whole precursor's adsorption energy on the layer with one molecule missing, in eV", "methods_and_checks": ["Plane-wave PAW DFT on slabs in the DFT code. Learned potentials proposed the structures, r²SCAN+rVV10 converged them, and any other method is a single point on those. Energies have no zero-point terms. Each member has the fastest of its searched reactions, by transition-state theory at 250 °C and 10 Pa, so the sort can change along the series. A product can fall back until its by-product leaves, or until a further step uses it up, which is assumed to take a second. An H atom that splits off an arriving molecule on a metal is assumed not to return. The layer is one packing in a small periodic cell, on an ideal slab, and a missing molecule repeats in every cell. A real layer has a range of gaps, and boundaries and dirt, and can spread aside to make room. A co-reactant can also change it, as by hydrolysing a silane's remaining ligands. So these numbers don't say whether a real film grows. No barrier in a layer has been checked against a measurement. Forty cases on layers were searched again, from another seed and with twice the effort. In r²SCAN+rVV10, 76 bound states moved by 0.06 eV on average (5% of the binding), and three were lower by 0.2 to 0.9 eV. 126 reactions' tops moved by 0.15 eV (13% of their mean distance from the gas's level): 12 were lower by 0.2 to 1.3 eV, and 14 higher by 0.2 to 1.0. So the fastest rate at 250 °C moved over a hundredfold on 17 of 75 faces. Both searches share their potentials and their rules for sites, and can miss the same path. These are calculated steps on ideal slabs, and no forecast of whether or where a film grows, even where the methods agree. A rule that we built on such steps called 22 of 50 published cases of selective deposition rightly (44%), where always saying “no selectivity” gets 25."], "members": [{"member": "bare Cu(111)", "r²SCAN+rVV10": -0.97, "rev-vdW-DF2": -0.84, "optB88-vdW": -1.15}, {"member": "bare Ru(0001)", "r²SCAN+rVV10": -0.9, "rev-vdW-DF2": -0.74, "optB88-vdW": -1.0}, {"member": "bare TiN(100)", "r²SCAN+rVV10": -0.97, "rev-vdW-DF2": -0.77, "optB88-vdW": -1.09}]}, {"quantity": "the energy of the fastest reaction's top on the layer with one molecule missing, from the reactants, in eV", "methods_and_checks": ["Plane-wave PAW DFT on slabs in the DFT code. Learned potentials proposed the structures, r²SCAN+rVV10 converged them, and any other method is a single point on those. Energies have no zero-point terms. Each member has the fastest of its searched reactions, by transition-state theory at 250 °C and 10 Pa, so the sort can change along the series. A product can fall back until its by-product leaves, or until a further step uses it up, which is assumed to take a second. An H atom that splits off an arriving molecule on a metal is assumed not to return. The layer is one packing in a small periodic cell, on an ideal slab, and a missing molecule repeats in every cell. A real layer has a range of gaps, and boundaries and dirt, and can spread aside to make room. A co-reactant can also change it, as by hydrolysing a silane's remaining ligands. So these numbers don't say whether a real film grows. No barrier in a layer has been checked against a measurement. Forty cases on layers were searched again, from another seed and with twice the effort. In r²SCAN+rVV10, 76 bound states moved by 0.06 eV on average (5% of the binding), and three were lower by 0.2 to 0.9 eV. 126 reactions' tops moved by 0.15 eV (13% of their mean distance from the gas's level): 12 were lower by 0.2 to 1.3 eV, and 14 higher by 0.2 to 1.0. So the fastest rate at 250 °C moved over a hundredfold on 17 of 75 faces. Both searches share their potentials and their rules for sites, and can miss the same path. These are calculated steps on ideal slabs, and no forecast of whether or where a film grows, even where the methods agree. A rule that we built on such steps called 22 of 50 published cases of selective deposition rightly (44%), where always saying “no selectivity” gets 25."], "members": [{"member": "bare Cu(111)", "note": "Ru(EtCp)₂ → C₁₄H₁₇Ru* + H*, by C–H scission.", "r²SCAN+rVV10": 0.8, "rev-vdW-DF2": 1.09, "optB88-vdW": 0.88}, {"member": "bare Ru(0001)", "note": "Ru(EtCp)₂ → C₁₄H₁₇Ru* + H*, by C–H scission.", "r²SCAN+rVV10": 0.64, "rev-vdW-DF2": 0.85, "optB88-vdW": 0.75}, {"member": "bare TiN(100)", "note": "The clean face's reaction Ru(EtCp)₂ → Ru(EtCp)* + EtCp* wasn't searched here. The clean face's reaction Ru(EtCp)₂ → C₁₄H₁₇Ru* + H*, by C–H scission, with the H going to the face's N wasn't searched here. The products of scission of one of its C–H bonds on the face's metal atoms didn't keep their bonds as DFT relaxed them. The products of an attack at the O that anchors the inhibitor, with a ligand going to the face's Ti didn't keep their bonds as DFT relaxed them."}]}]}